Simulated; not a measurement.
{"series": "Diffusion of P along grain boundaries of W (bcc)", "what_changes": "the boundary", "about": "These values are gathered from the members' own records, and the series may have further members that aren't given here. A pair of members is compared in the methods that have both. The methods disagree on it if two put it in opposite orders, each by more than any stated margin, and it's otherwise too close to tell if one is within that margin. Signs are counted likewise. A percentage is null where the mean size is within the margin. Agreement between methods doesn't show that they're right.", "quantities": [{"quantity": "activation energy in the easiest direction, in eV", "methods_and_checks": ["r²SCAN forms and saddles in the DFT code, from a learned potential's search, with the other methods as single points on those structures, scaled to their own lattices. They're at 0 K, with one defect in a small periodic cell. Each activation energy counts from the lowest state in its own cell, so a boundary that binds the mover can have a higher one than the crystal and still carry more. H, B, C, N and O were made to travel only as interstitials. This sort missed its lab check, of activation energies in metals. Differences between guests in one metal were off by 0.41 eV, or 148% of their measured size. Differences between metals' self-diffusion were off by 0.50 eV, or 54% of their measured size. Most guests' measurements are of the triple product, which includes segregation, and were compared with the route's top over the guest in the perfect crystal. The median of three of our higher-energy boundaries stood for a polycrystal. Each was taken in its easiest direction, though a real polycrystal needs the harder ones too."], "members": [{"member": "Σ3 (112)[1-10] symmetric tilt boundary", "note": "For P in place of W, with one W vacancy, at the boundary: in this narrow cell it can travel through its periodic image, by a closed row of displaced atoms or by leaving a part of itself behind, which is no lone defect's route. Such forms, and the hops whose proposed paths do so, were set aside, though one such form lies 0.05 eV lower in r²SCAN, at the relaxations' settings. ", "r²SCAN": 3.84, "PBEsol": 3.97, "RPBE": 3.59}, {"member": "Σ5 (310)[001] symmetric tilt boundary", "r²SCAN": 2.54, "PBEsol": 2.28, "RPBE": 2.23}, {"member": "Σ3 (111)[1-10] symmetric tilt boundary", "r²SCAN": 2.98, "PBEsol": 2.92, "RPBE": 2.75}, {"member": "Σ9 (114)[1-10] symmetric tilt boundary", "r²SCAN": 1.61, "PBEsol": 1.6, "RPBE": 1.54}, {"member": "Σ5 (210)[001] symmetric tilt boundary", "r²SCAN": 2.19, "PBEsol": 2.17, "RPBE": 2.01}], "agreement": {"margin": 0.05, "all methods": {"on_each_member's_sign": {"agree": 5, "disagree": 0}, "on_each_pair's_order": {"agree": 10, "disagree": 0}}, "PBEsol against r²SCAN": {"on_each_member's_sign": {"agree": 5, "disagree": 0}, "on_each_pair's_order": {"agree": 10, "disagree": 0}, "mean_difference": -0.044, "mean_absolute_difference_as_percent_of_the_mean_size": 3.6, "mean_absolute_difference_in_changes_between_members_as_percent_of_their_mean_size": 15.8}, "RPBE against r²SCAN": {"on_each_member's_sign": {"agree": 5, "disagree": 0}, "on_each_pair's_order": {"agree": 10, "disagree": 0}, "mean_difference": -0.208, "mean_absolute_difference_as_percent_of_the_mean_size": 7.9, "mean_absolute_difference_in_changes_between_members_as_percent_of_their_mean_size": 10.5}}}, {"quantity": "segregation energy of the lowest state, in eV (negative where it's bound)", "methods_and_checks": ["r²SCAN forms and saddles in the DFT code, from a learned potential's search, with the other methods as single points on those structures, scaled to their own lattices. They're at 0 K, with one defect in a small periodic cell. Each activation energy counts from the lowest state in its own cell, so a boundary that binds the mover can have a higher one than the crystal and still carry more. H, B, C, N and O were made to travel only as interstitials. This sort missed its lab check, of activation energies in metals. Differences between guests in one metal were off by 0.41 eV, or 148% of their measured size. Differences between metals' self-diffusion were off by 0.50 eV, or 54% of their measured size. Most guests' measurements are of the triple product, which includes segregation, and were compared with the route's top over the guest in the perfect crystal. The median of three of our higher-energy boundaries stood for a polycrystal. Each was taken in its easiest direction, though a real polycrystal needs the harder ones too."], "members": [{"member": "Σ3 (112)[1-10] symmetric tilt boundary", "note": "For P in place of W, with one W vacancy, at the boundary: in this narrow cell it can travel through its periodic image, by a closed row of displaced atoms or by leaving a part of itself behind, which is no lone defect's route. Such forms, and the hops whose proposed paths do so, were set aside, though one such form lies 0.05 eV lower in r²SCAN, at the relaxations' settings. ", "r²SCAN": -0.73, "PBEsol": -0.58, "RPBE": -0.61}, {"member": "Σ5 (310)[001] symmetric tilt boundary", "r²SCAN": -2.84, "PBEsol": -2.54, "RPBE": -2.57}, {"member": "Σ3 (111)[1-10] symmetric tilt boundary", "r²SCAN": -2.89, "PBEsol": -2.5, "RPBE": -2.51}, {"member": "Σ9 (114)[1-10] symmetric tilt boundary", "r²SCAN": -3.01, "PBEsol": -2.65, "RPBE": -2.75}, {"member": "Σ5 (210)[001] symmetric tilt boundary", "r²SCAN": -3.53, "PBEsol": -3.16, "RPBE": -3.2}], "agreement": {"margin": 0.05, "all methods": {"on_each_member's_sign": {"agree": 5, "disagree": 0}, "on_each_pair's_order": {"agree": 9, "disagree": 0, "too_close_to_tell": 1}}, "PBEsol against r²SCAN": {"on_each_member's_sign": {"agree": 5, "disagree": 0}, "on_each_pair's_order": {"agree": 9, "disagree": 0, "too_close_to_tell": 1}, "mean_difference": 0.314, "mean_absolute_difference_as_percent_of_the_mean_size": 12.1, "mean_absolute_difference_in_changes_between_members_as_percent_of_their_mean_size": 9.5}, "RPBE against r²SCAN": {"on_each_member's_sign": {"agree": 5, "disagree": 0}, "on_each_pair's_order": {"agree": 9, "disagree": 0, "too_close_to_tell": 1}, "mean_difference": 0.272, "mean_absolute_difference_as_percent_of_the_mean_size": 10.5, "mean_absolute_difference_in_changes_between_members_as_percent_of_their_mean_size": 10.2}}}, {"quantity": "activation energy in the easiest direction less the perfect crystal's, in eV", "methods_and_checks": ["r²SCAN forms and saddles in the DFT code, from a learned potential's search, with the other methods as single points on those structures, scaled to their own lattices. They're at 0 K, with one defect in a small periodic cell. Each activation energy counts from the lowest state in its own cell, so a boundary that binds the mover can have a higher one than the crystal and still carry more. H, B, C, N and O were made to travel only as interstitials. This sort missed its lab check, of activation energies in metals. Differences between guests in one metal were off by 0.41 eV, or 148% of their measured size. Differences between metals' self-diffusion were off by 0.50 eV, or 54% of their measured size. Most guests' measurements are of the triple product, which includes segregation, and were compared with the route's top over the guest in the perfect crystal. The median of three of our higher-energy boundaries stood for a polycrystal. Each was taken in its easiest direction, though a real polycrystal needs the harder ones too."], "members": [{"member": "Σ3 (112)[1-10] symmetric tilt boundary", "note": "For P in place of W, with one W vacancy, at the boundary: in this narrow cell it can travel through its periodic image, by a closed row of displaced atoms or by leaving a part of itself behind, which is no lone defect's route. Such forms, and the hops whose proposed paths do so, were set aside, though one such form lies 0.05 eV lower in r²SCAN, at the relaxations' settings. ", "r²SCAN": -1.06, "PBEsol": -0.87, "RPBE": -0.97}, {"member": "Σ5 (310)[001] symmetric tilt boundary", "r²SCAN": -2.36, "PBEsol": -2.57, "RPBE": -2.33}, {"member": "Σ3 (111)[1-10] symmetric tilt boundary", "r²SCAN": -1.91, "PBEsol": -1.92, "RPBE": -1.81}, {"member": "Σ9 (114)[1-10] symmetric tilt boundary", "r²SCAN": -3.29, "PBEsol": -3.24, "RPBE": -3.03}, {"member": "Σ5 (210)[001] symmetric tilt boundary", "r²SCAN": -2.71, "PBEsol": -2.68, "RPBE": -2.55}], "agreement": {"margin": 0.05, "all methods": {"on_each_member's_sign": {"agree": 5, "disagree": 0}, "on_each_pair's_order": {"agree": 10, "disagree": 0}}, "PBEsol against r²SCAN": {"on_each_member's_sign": {"agree": 5, "disagree": 0}, "on_each_pair's_order": {"agree": 10, "disagree": 0}, "mean_difference": 0.01, "mean_absolute_difference_as_percent_of_the_mean_size": 4.3, "mean_absolute_difference_in_changes_between_members_as_percent_of_their_mean_size": 16.3}, "RPBE against r²SCAN": {"on_each_member's_sign": {"agree": 5, "disagree": 0}, "on_each_pair's_order": {"agree": 10, "disagree": 0}, "mean_difference": 0.128, "mean_absolute_difference_as_percent_of_the_mean_size": 5.6, "mean_absolute_difference_in_changes_between_members_as_percent_of_their_mean_size": 10.1}}}, {"quantity": "activation energy of that mover's dilute flux in the easiest direction less the perfect crystal's, in eV (with the segregation energy counted)", "methods_and_checks": ["r²SCAN forms and saddles in the DFT code, from a learned potential's search, with the other methods as single points on those structures, scaled to their own lattices. They're at 0 K, with one defect in a small periodic cell. Each activation energy counts from the lowest state in its own cell, so a boundary that binds the mover can have a higher one than the crystal and still carry more. H, B, C, N and O were made to travel only as interstitials. This sort missed its lab check, of activation energies in metals. Differences between guests in one metal were off by 0.41 eV, or 148% of their measured size. Differences between metals' self-diffusion were off by 0.50 eV, or 54% of their measured size. Most guests' measurements are of the triple product, which includes segregation, and were compared with the route's top over the guest in the perfect crystal. The median of three of our higher-energy boundaries stood for a polycrystal. Each was taken in its easiest direction, though a real polycrystal needs the harder ones too."], "members": [{"member": "Σ3 (112)[1-10] symmetric tilt boundary", "note": "For P in place of W, with one W vacancy, at the boundary: in this narrow cell it can travel through its periodic image, by a closed row of displaced atoms or by leaving a part of itself behind, which is no lone defect's route. Such forms, and the hops whose proposed paths do so, were set aside, though one such form lies 0.05 eV lower in r²SCAN, at the relaxations' settings. ", "r²SCAN": -1.79, "PBEsol": -1.45, "RPBE": -1.58}, {"member": "Σ5 (310)[001] symmetric tilt boundary", "r²SCAN": -5.2, "PBEsol": -5.11, "RPBE": -4.9}, {"member": "Σ3 (111)[1-10] symmetric tilt boundary", "r²SCAN": -4.81, "PBEsol": -4.42, "RPBE": -4.32}, {"member": "Σ9 (114)[1-10] symmetric tilt boundary", "r²SCAN": -6.3, "PBEsol": -5.89, "RPBE": -5.77}, {"member": "Σ5 (210)[001] symmetric tilt boundary", "r²SCAN": -6.24, "PBEsol": -5.84, "RPBE": -5.75}], "agreement": {"margin": 0.05, "all methods": {"on_each_member's_sign": {"agree": 5, "disagree": 0}, "on_each_pair's_order": {"agree": 9, "disagree": 0, "too_close_to_tell": 1}}, "PBEsol against r²SCAN": {"on_each_member's_sign": {"agree": 5, "disagree": 0}, "on_each_pair's_order": {"agree": 9, "disagree": 0, "too_close_to_tell": 1}, "mean_difference": 0.326, "mean_absolute_difference_as_percent_of_the_mean_size": 6.7, "mean_absolute_difference_in_changes_between_members_as_percent_of_their_mean_size": 6.7}, "RPBE against r²SCAN": {"on_each_member's_sign": {"agree": 5, "disagree": 0}, "on_each_pair's_order": {"agree": 9, "disagree": 0, "too_close_to_tell": 1}, "mean_difference": 0.404, "mean_absolute_difference_as_percent_of_the_mean_size": 8.3, "mean_absolute_difference_in_changes_between_members_as_percent_of_their_mean_size": 7.9}}}]}